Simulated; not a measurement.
{"property": "how strain changes a point defect's energies", "host": "monoclinic ZrO2", "formula": "ZrO2", "defect": "N on a site of O paired with Y on a site of Zr", "symbol": "N_O–Y_Zr", "method": "Plane-wave PAW DFT, in a supercell of 144 sites with one k-point away from Γ, Gaussian smearing of 0.01 eV and no symmetry, at 0 K and without vibrations, dispersion or spin–orbit coupling. Each charge starts from its own lowest site, structure and spin, which a search of many sites, rebonded shapes and random moves had found in r²SCAN and HSE06, without strain and with an older build. HSE06 relaxed the atoms to 0.005 eV/Å without strain, and to 0.01 at each strain of the series. DD-r²SCAN and r²SCAN each moved the atoms again, without strain. Each method has its own lattice and elastic constants, and its cutoff's middle is 510 eV in HSE06, 570 eV in DD-r²SCAN and 570 eV in r²SCAN. DD-r²SCAN is a dielectric-dependent global hybrid on r²SCAN, whose 20.6% of exact exchange is the inverse of r²SCAN's optical permittivity. Each relaxed cell was searched for lower electronic states, with an open shell's net spin held. A strained one starts from the unstrained structure and magnetic order, so another form may come lower under strain. Dipoles come from the stress less the perfect supercell's, averaged over the defect's own symmetry. Charged formation energies have Kumagai and Oba's correction, with r²SCAN's static permittivity and its slope in the strain. Their dipoles take the band edge's own slope, in place of the program's estimated offset.", "known_error": "Against measurements, and as a share of their mean size, HSE06 missed the volumes of 12 dopants in Si, Ge, GaAs and diamond by 20% on average, the pressure shifts of 16 levels in Si, Ge, GaAs and InP by 19%, and the traceless dipoles of 6 defects in Si and diamond by 26%, with every clear sign right. Most of those levels' shifts are largely the band's own. No other host was checked, and so no oxide or nitride.", "definitions": "Strain and stress are positive in tension. The conventional cell's a lies along x and its b in the plane of x and y, and tensors are listed as xx, yy, zz, yz, xz and xy. The elastic dipole is minus the formation energy's slope in the strain, with the atoms' chemical potentials fixed. The relaxation volume is that energy's slope in the pressure, where 1 Å³ is 6.24 meV/GPa. It's the crystal's change of volume at a fixed number of sites. An atom's listed neighbours are only its nearest, and may leave out bonds that are over about a tenth longer. A charged defect's values depend on where its electrons go, and have the Fermi level tied to the valence band's top unless they name the conduction band. Where a strain splits either edge, dipoles and slopes take its mean, while the series takes the highest valence state and the lowest conduction one. Under biaxial strain the crystal is a film on the named plane with a free face, and under uniaxial stress a bar along the named direction with free sides, both by linear elasticity. The values hold only for the printed form and its copies under the host's symmetry. Any form on an unlike site or along an unlike bond wasn't strained, though it can lie close in energy and have slopes of the other sign.", "notes": ["By the search it can also take the charge -2 and +6, at which it wasn't strained.", "All the methods share a supercell and k-point that needn't have the host's symmetry. Where an unpaired electron has nearly equal orbitals to choose from, that can pick one or turn the dipole."], "host_crystal": {"space_group": "P2_1/c", "a_b_c_Å": {"HSE06": [5.15, 5.197, 5.323], "DD-r²SCAN": [5.135, 5.199, 5.305], "r²SCAN": [5.153, 5.225, 5.33]}, "β_in_HSE06_degrees": 99.6, "volume_per_atom_Å3": {"HSE06": 11.71, "DD-r²SCAN": 11.65, "r²SCAN": 11.8}, "bulk_modulus_GPa": {"HSE06": 203, "DD-r²SCAN": 185, "r²SCAN": 176}, "elastic_constants_in_HSE06_GPa": {"C11": 344, "C12": 177, "C13": 107, "C15": 45, "C22": 393, "C23": 170, "C25": -6, "C33": 293, "C35": 1, "C44": 87, "C46": -10, "C55": 92, "C66": 130}, "band_gap_eV": {"HSE06": 5.3, "DD-r²SCAN": 6.02, "r²SCAN": 4.15}, "gap_under_pressure_meV_per_GPa": {"HSE06": -3.6, "DD-r²SCAN": 1.9, "r²SCAN": 0.8}, "dipole_to_add_per_unit_charge_for_the_conduction_band_in_HSE06_eV": [0.1, 3.7, -3.5, 0.0, -2.1, 0.0]}, "states": [{"charge": 4, "net_spin_μB": 0, "structure_in_HSE06": {"point_group_within_0.1_Å": "1", "in_words": "One Y has 6 O at 2.10 to 2.33 Å, and lies 0.31 Å from a site of Zr, which in the perfect crystal has 7 neighbours at a mean 2.15 Å. One N lies between the sites, with 2 O at 1.23 to 1.25 Å. One O has 1 N at 1.23 Å, 1 Y at 2.33 Å and 1 Zr at 2.33 Å, and lies 0.73 Å from a site of O, which in the perfect crystal has 3 neighbours at a mean 2.08 Å. A site of O, which in the perfect crystal has 3 neighbours at a mean 2.08 Å, is empty, with 2 Zr at 2.29 to 2.35 Å and 1 Y at 2.33 Å from its middle. The host's other largest moves are O by 0.54 Å, Zr by 0.41 Å and O by 0.36 Å.", "nearest_atoms_Å": ["Y 0.78 1.43 0.71", "N -0.20 -1.39 -0.07", "O -0.55 -0.48 0.68", "O -0.79 -2.47 0.21", "O 1.50 2.77 2.16", "O -1.16 2.17 0.23", "O 1.88 2.78 -0.59", "O 2.08 0.01 -0.48", "O 1.66 0.07 2.33", "Zr 1.27 -1.19 -2.07", "Zr -2.62 -1.42 1.21", "Zr -2.04 1.71 -1.58", "O 0.27 -0.15 -3.57"]}, "Bader_charges_and_volumes_in_HSE06": "Y +2.25 e and 12.4 Å³; N +0.56 e and 7.3 Å³; O -0.70 e and 10.9 Å³; the perfect host's O -1.36 e and 12.7 Å³; the perfect host's Zr +2.73 e and 9.8 Å³", "elastic_dipole_eV": {"HSE06": [18.3, 21.5, 28.0, 2.8, 4.6, -5.2], "DD-r²SCAN": [16.9, 22.4, 24.6, 2.6, 4.9, -4.9], "r²SCAN": [16.7, 22.1, 23.4, 2.5, 4.5, -4.7]}, "relaxation_volume_Å3": {"HSE06": 17.7, "DD-r²SCAN": 17.2, "r²SCAN": 17.6}, "relaxation_volume_with_the_Fermi_level_at_the_conduction_band_Å3": {"HSE06": 15.4, "DD-r²SCAN": 18.4, "r²SCAN": 18.0}, "slopes_of_the_formation_energy": {"meV_per_%_of_biaxial_strain": {"(0 0 1)": {"HSE06": -114, "DD-r²SCAN": -126, "r²SCAN": -135}}, "meV_per_%_of_strain_under_uniaxial_stress": {"[1 0 0]": {"HSE06": -37, "DD-r²SCAN": -36, "r²SCAN": -36}}}}, {"charge": 3, "net_spin_μB": 1, "structure_in_HSE06": {"point_group_within_0.04_Å": "1", "in_words": "One N lies between the sites, with 2 O at 1.33 to 1.35 Å. One Y has 6 O at 2.16 to 2.34 Å, and lies on a site of Zr, which in the perfect crystal has 7 neighbours at a mean 2.15 Å. A site of O, which in the perfect crystal has 3 neighbours at a mean 2.08 Å, is empty, with 1 Y at 2.14 Å and 2 Zr at 2.25 to 2.37 Å from its middle. The host's other largest moves are O by 0.54 Å, O by 0.48 Å, O by 0.47 Å and Zr by 0.31 Å. The largest moments, in μB, are 0.56 on N, 0.18 on O and 0.13 on O.", "nearest_atoms_Å": ["Y -1.16 -1.32 -0.60", "N 0.47 1.53 0.89", "O 0.28 0.73 1.93", "O -0.06 2.73 1.18", "O 0.24 -2.79 -1.33", "O -1.81 0.24 -2.00", "O -2.67 -2.50 0.48", "Zr 1.94 1.45 -1.04", "O -2.23 -2.42 -2.25", "O -0.22 -1.88 1.37", "O -2.27 0.28 0.70", "O 0.93 0.35 -2.50", "Zr 1.56 -1.14 1.74", "Zr -1.81 1.69 2.15"]}, "Bader_charges_and_volumes_in_HSE06": "N +0.18 e and 8.9 Å³; Y +2.25 e and 12.7 Å³", "elastic_dipole_eV": {"HSE06": [12.8, 12.7, 20.2, -2.2, 4.3, -0.4], "DD-r²SCAN": [12.6, 13.2, 18.8, -2.0, 4.4, -0.7], "r²SCAN": [12.6, 13.3, 18.3, -2.0, 4.1, -0.6]}, "relaxation_volume_Å3": {"HSE06": 12.2, "DD-r²SCAN": 12.8, "r²SCAN": 13.4}, "relaxation_volume_with_the_Fermi_level_at_the_conduction_band_Å3": {"HSE06": 10.5, "DD-r²SCAN": 13.8, "r²SCAN": 13.7}, "slopes_of_the_formation_energy": {"meV_per_%_of_biaxial_strain": {"(0 0 1)": {"HSE06": -45, "DD-r²SCAN": -51, "r²SCAN": -60}}, "meV_per_%_of_strain_under_uniaxial_stress": {"[1 0 0]": {"HSE06": -29, "DD-r²SCAN": -38, "r²SCAN": -38}}}}, {"charge": 1, "net_spin_μB": 1, "structure_in_HSE06": {"point_group_within_0.04_Å": "1", "in_words": "One Y has 6 O at 2.17 to 2.32 Å, and lies on a site of Zr, which in the perfect crystal has 7 neighbours at a mean 2.15 Å. One N has 1 O at 1.37 Å and 2 Zr at 2.16 to 2.28 Å, and lies 0.85 Å from a site of O, which in the perfect crystal has 3 neighbours at a mean 2.08 Å. The host's other largest moves are O by 0.69 Å. The largest moments, in μB, are 0.67 on N and 0.14 on O.", "nearest_atoms_Å": ["Y 0.39 -0.37 1.41", "N -0.41 0.40 -1.38", "O -0.24 0.77 -2.69", "O -1.45 -1.39 0.90", "O 1.10 -1.85 2.84", "Zr 0.98 2.05 -1.24", "O -0.84 1.29 2.04", "O 1.91 0.90 0.30", "Zr -2.27 -0.82 -0.92", "O 1.52 -1.89 0.10", "O 1.54 0.79 3.05"]}, "Bader_charges_and_volumes_in_HSE06": "Y +2.26 e and 12.1 Å³; N -0.51 e and 12.0 Å³", "elastic_dipole_eV": {"HSE06": [14.7, 11.7, 9.6, 2.4, 3.0, 1.1], "DD-r²SCAN": [15.2, 12.3, 9.7, 2.7, 2.9, 1.4], "r²SCAN": [14.7, 11.8, 9.2, 2.6, 2.7, 1.2]}, "relaxation_volume_Å3": {"HSE06": 9.0, "DD-r²SCAN": 9.7, "r²SCAN": 9.9}, "relaxation_volume_with_the_Fermi_level_at_the_conduction_band_Å3": {"HSE06": 8.4, "DD-r²SCAN": 10.0, "r²SCAN": 10.0}, "slopes_of_the_formation_energy": {"meV_per_%_of_biaxial_strain": {"(0 0 1)": {"HSE06": -161, "DD-r²SCAN": -166, "r²SCAN": -161}}, "meV_per_%_of_strain_under_uniaxial_stress": {"[1 0 0]": {"HSE06": -72, "DD-r²SCAN": -78, "r²SCAN": -77}}}}], "levels": [{"transition": "(+4/+3)", "notes": ["These charges' lowest forms are different centres, on unlike sites, along unlike axes or with their parts exchanged. So this level and its shifts hold only if the defect can move from one to the other."], "above_the_valence_band_eV": {"HSE06": 0.93, "DD-r²SCAN": 1.06, "r²SCAN": 0.2}, "growth_of_its_distance_from_the_valence_band_meV_per_GPa": {"HSE06": -34, "DD-r²SCAN": -27, "r²SCAN": -26}, "growth_of_its_distance_from_the_conduction_band_meV_per_GPa": {"HSE06": 31, "DD-r²SCAN": 29, "r²SCAN": 27}}, {"transition": "(+3/+1)", "notes": ["These charges' lowest forms are different centres, on unlike sites, along unlike axes or with their parts exchanged. So this level and its shifts hold only if the defect can move from one to the other."], "above_the_valence_band_eV": {"HSE06": 1.72, "DD-r²SCAN": 1.98, "r²SCAN": 0.89}, "growth_of_its_distance_from_the_valence_band_meV_per_GPa": {"HSE06": -10, "DD-r²SCAN": -10, "r²SCAN": -11}, "growth_of_its_distance_from_the_conduction_band_meV_per_GPa": {"HSE06": 7, "DD-r²SCAN": 12, "r²SCAN": 12}}], "agreement_of_the_methods": "Each of the defect's volumes and slopes has 3 methods. Of the 16 that aren't close to zero, they agree on every sign, and their range is a median 14% of the largest size. They agree on the order of the charges' volumes.", "series_in_HSE06": {"hydrostatic_pressure": {"volume_change_%": [-1.5, 0.0, 1.5], "pressure_GPa": [2.91, 0.0, -3.05], "band_gap_eV": [5.294, 5.296, 5.311], "charge_+4": {"change_in_formation_energy_meV": [318, 0, -362], "the_same_at_the_conduction_band_meV": [310, 0, -303], "mean_distance_from_Y_to_its_6_nearest_O_Å": [2.204, 2.214, 2.226], "mean_distance_from_N_to_its_2_nearest_O_Å": [1.244, 1.243, 1.243]}, "charge_+3": {"change_in_formation_energy_meV": [234, 0, -249], "the_same_at_the_conduction_band_meV": [227, 0, -204], "mean_distance_from_N_to_its_2_nearest_O_Å": [1.339, 1.34, 1.342], "mean_distance_from_Y_to_its_6_nearest_O_Å": [2.224, 2.233, 2.243]}, "charge_+1": {"change_in_formation_energy_meV": [172, 0, -171], "the_same_at_the_conduction_band_meV": [170, 0, -156], "mean_distance_from_Y_to_its_6_nearest_O_Å": [2.221, 2.233, 2.245], "mean_distance_from_N_to_its_1_nearest_O_Å": [1.368, 1.369, 1.371]}, "(+4/+3)_between_different_centres_above_the_valence_band_eV": [0.849, 0.934, 1.048], "(+3/+1)_between_different_centres_above_the_valence_band_eV": [1.69, 1.721, 1.76]}, "biaxial_strain_on_(0 0 1)": {"strain_%": [-2.0, -1.0, 0.0, 1.0, 2.0], "stress_GPa": [-8.19, -4.09, 0.0, 3.97, 7.74], "volume_change_per_unit_strain": 1.05, "band_gap_eV": [5.553, 5.396, 5.296, 5.226, 5.17], "rise_of_the_valence_top_beyond_its_mean_slope_meV": [-42, -12, 0, -10, -36], "charge_+4": {"change_in_formation_energy_meV": [-30, 40, 0, -159, -402], "the_same_at_the_conduction_band_meV": [998, 440, 0, -439, -906], "mean_distance_from_Y_to_its_6_nearest_O_Å": [2.195, 2.203, 2.214, 2.226, 2.239], "mean_distance_from_N_to_its_2_nearest_O_Å": [1.242, 1.242, 1.243, 1.244, 1.245]}, "charge_+3": {"change_in_formation_energy_meV": [-78, -4, 0, -74, -207], "the_same_at_the_conduction_band_meV": [692, 296, 0, -285, -585], "mean_distance_from_N_to_its_2_nearest_O_Å": [1.337, 1.339, 1.34, 1.342, 1.343], "mean_distance_from_Y_to_its_6_nearest_O_Å": [2.223, 2.228, 2.233, 2.24, 2.246]}, "charge_+1": {"change_in_formation_energy_meV": [259, 143, 0, -170, -358], "the_same_at_the_conduction_band_meV": [516, 243, 0, -240, -484], "mean_distance_from_Y_to_its_6_nearest_O_Å": [2.215, 2.223, 2.233, 2.244, 2.256], "mean_distance_from_N_to_its_1_nearest_O_Å": [1.367, 1.368, 1.369, 1.37, 1.37]}, "(+4/+3)_between_different_centres_above_the_valence_band_eV": [0.885, 0.89, 0.934, 1.018, 1.128], "(+3/+1)_between_different_centres_above_the_valence_band_eV": [1.889, 1.794, 1.721, 1.673, 1.645]}, "uniaxial_stress_along_[1 0 0]": {"strain_%": [-1.0, 0.0, 1.0], "stress_GPa": [-2.3, 0.0, 2.43], "volume_change_per_unit_strain": 0.47, "band_gap_eV": [5.296, 5.296, 5.285], "charge_+4": {"change_in_formation_energy_meV": [38, 0, -53], "the_same_at_the_conduction_band_meV": [38, 0, -97], "mean_distance_from_Y_to_its_6_nearest_O_Å": [2.211, 2.214, 2.218], "mean_distance_from_N_to_its_2_nearest_O_Å": [1.243, 1.243, 1.243]}, "charge_+3": {"change_in_formation_energy_meV": [34, 0, -37], "the_same_at_the_conduction_band_meV": [33, 0, -71], "mean_distance_from_N_to_its_2_nearest_O_Å": [1.34, 1.34, 1.341], "mean_distance_from_Y_to_its_6_nearest_O_Å": [2.232, 2.233, 2.235]}, "charge_+1": {"change_in_formation_energy_meV": [72, 0, -76], "the_same_at_the_conduction_band_meV": [72, 0, -87], "mean_distance_from_Y_to_its_6_nearest_O_Å": [2.228, 2.233, 2.237], "mean_distance_from_N_to_its_1_nearest_O_Å": [1.369, 1.369, 1.37]}, "(+4/+3)_between_different_centres_above_the_valence_band_eV": [0.929, 0.934, 0.949], "(+3/+1)_between_different_centres_above_the_valence_band_eV": [1.74, 1.721, 1.702]}}, "run_times": ["HSE06 relaxation and search for lower states of the perfect supercell, in the DFT code (144 atoms): 37 s on one H200.", "HSE06 relaxation and search for lower states, in the DFT code, 3 runs (144 atoms): 36 to 40 s each on one H100.", "HSE06 relaxations and searches for lower states under strain of the perfect supercell, in the DFT code, 2 runs (144 atoms): 54 to 107 s each on one H100.", "HSE06 relaxations and searches for lower states under strain of the perfect supercell, in the DFT code (144 atoms): 51 s on one H200.", "HSE06 relaxations and searches for lower states under strain, in the DFT code, 3 runs (144 atoms): 195 to 278 s each on one H100.", "DD-r²SCAN relaxation and search for lower states of the perfect supercell, in the DFT code (144 atoms): 49 s on one H200.", "DD-r²SCAN relaxation and search for lower states, in the DFT code, 3 runs (144 atoms): 46 to 52 s each on one H100.", "r²SCAN relaxation and search for lower states of the perfect supercell, in the DFT code (144 atoms): 147 s on 8 vCPUs (AMD EPYC).", "r²SCAN relaxation and search for lower states, in the DFT code, 3 runs (144 atoms): 322 to 492 s each on 8 vCPUs (AMD EPYC 9755)."]}